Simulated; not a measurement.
{"formula": "Nb8Pt", "space_group": "I4/mmm", "property": "orbital make-up of the electronic states", "method": {"name": "r²SCAN, with Löwdin's projections of the states", "program": "our DFT code", "known_error": "In our tests on 61 crystals, our DFT code and VASP agreed within 0.05 eV on a centre and 1 point on a share nine times in ten, but another choice of orbitals often changes a share by 10 to 60% of itself, and typically moves a centre by 0.1 eV, or by 0.3 for an early metal's d and 0.7 for a metal's p."}, "notes": ["Our DFT code projects the states on free atoms' orbitals, made orthogonal by Löwdin's method, and our own script averages over energy, so counts and shares are approximate.", "A shell's centre is the mean energy of the middle 80% of its filled states, over all its element's atoms, and its marks are the means around their 10% and 90% points. Its count includes its share of the bonds, so a formally empty shell has one too.", "Energies are from the Fermi level, and states are counted down to −12 eV, or −17 for Nb 4d. A shell may have gaps between its marks, so its centre is a mean and needn't be a level. Weight in a distant band can pull a mark far out, and the centre too.", "Densities of states are of both spins, and are converged to about 5%, except beside narrow peaks and in dips. Those at the Fermi level are averaged over about 0.1 eV, so beside a steep edge they take in its tail.", "The rest of the states lies in shells that aren't named, such as most elements' outer s, or in no orbital, as between the atoms. Most metals' empty p shells aren't projected on, so their neighbours' counts and shares take in part of that weight.", "These states are calculated without spin–orbit coupling, which would split Pt 5d."], "values": {"filled_shells": {"Nb 4d": {"electrons_per_atom": 4.2, "centre_eV": -1.84, "lower_mark_eV": -3.9, "upper_mark_eV": -0.4}, "Pt 5d": {"electrons_per_atom": 8.8, "centre_eV": -4.25, "lower_mark_eV": -5.0, "upper_mark_eV": -2.0}}, "states_at_the_fermi_level_per_eV_per_atom": 0.78, "mean_states_per_eV_per_atom_in_ranges_from_the_fermi_level": {"−1.5 to 0 eV": 1.21, "−0.3 to 0 eV": 0.91, "0 to 0.3 eV": 0.63, "0 to 1.5 eV": 0.79}, "shares_at_the_fermi_level_percent": {"Nb 4d": 82, "Pt 5d": 3, "the rest": 15}, "states_at_the_fermi_level_per_eV_per_atom_of_its_element": {"Nb 4d": 0.73, "Pt 5d": 0.21}}, "structure": {"cell": {"a": 9.718, "c": 3.363}, "sites": [["Nb", "8h", 0.3339, 0.3339, 0], ["Nb", "8i", 0.3304, 0, 0], ["Pt", "2a", 0, 0, 0]], "relaxed_in": "r²SCAN", "starting_structure": "a guess, made by putting other elements into a known structure and scaling its cell"}, "ground_state": {"method": "r²SCAN", "program": "our DFT code", "energy_above_hull_meV_per_atom": 16, "magnetic_order": "none"}, "notes_on_the_results": {"notes": ["Within 1.5 eV of the Fermi level the density of states, per eV and atom and averaged over about 0.1 eV, is highest (1.53) at −0.65 eV. Within 1.5 eV of the Fermi level it is lowest (0.60) at +0.20 eV."]}, "run_times": {"this_property": ["Our DFT code, r²SCAN single point with density of states (9 atoms, 11×11×11 k-mesh, 21×21×21 k-mesh for the density of states): 47 s on 16 vCPUs (AMD EPYC)."]}}